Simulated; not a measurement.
{"reaction": "ScHBr2 + SiH4 → ScH2Br + SiH3Br", "what": "Exchange of ligands in the gas: Br on Sc changes places with H on the Si of SiH4.", "about": "One reaction of two uncharged molecules in the gas. The first is a precursor for atomic layer or chemical vapour deposition, a fragment of one or the product of its earlier exchanges, and the other a co-reactant, etchant, by-product or radical that it may meet. Such reactions run where doses overlap, and are only analogues of those on a surface. The reaction was listed by rule, so the same pair may react faster in another way, and its molecules may never have been made. Each is taken as a monomer, though some, such as BH3 and many of Al's, dimerise. Formulas show which atoms are joined, and no multiple bonds.", "method": {"program": "PySCF 2.15.1, in Gaussian basis sets with density fitting. Elements beyond Kr have scalar-relativistic core potentials, and lighter ones no relativity.", "search": "The learned potential OrbMol-v2 searched each molecule's shapes, conformers and spins. It sought the path from random guesses with the bonds half made, and by drawing the free molecules together, and followed each saddle down on both sides. Isomers of one complex are taken to interconvert freely.", "structures": "The lowest few forms of each molecule and the lowest path's saddles were relaxed in ωB97X-D3(BJ), in def2-TZVP with def2-SVP on C and H. So were that path's intermediates, and the reactants' complex and the deepest one where the potential binds them by over 34 kJ/mol, in one whole spin. That functional also gave the harmonic vibrations (by finite differences), the dipoles, the Mayer bond orders and the Hirshfeld charges, whose free atoms are spherical, spin-restricted Hartree–Fock ones.", "energies": "Single points on those structures in def2-TZVPD, with no counterpoise correction. ωB97M-V is the main method, and each molecule has the spin that is lowest in it. Open shells are unrestricted, and so is a singlet saddle, pair's complex or molecule with a partly filled d shell, where ωB97X-D3(BJ) finds that lower. Those states were tested for stability only in that functional, from which the others start. The d⁰ molecules of Cr, Ru and Os were tested too, unless a doubt says otherwise, but are taken as open shells only where all four functionals prefer that by 8 kJ/mol or more, since exact exchange favours it. Other singlet molecules are restricted and untested. r²SCAN has no exact exchange, and usually puts barriers too low. Spin–orbit coupling is left out, but for the levels of free O, OH and halogen atoms, which are from separate first-order PBE0 runs in our DFT code.", "CCSD(T)": "On restricted Hartree–Fock orbitals with a frozen core, in def2-TZVPP, plus MP2's change on going to def2-QZVPP. It isn't extrapolated to a complete basis. Transition metals' outer s and p shells, and the d shells of Ga to Br and In to I, are correlated in these valence bases with no counterpoise correction, which overbinds their saddles and complexes (by up to 26 kJ/mol, or 39%, in a few tests in MP2).", "thermal_terms": "Ideal gases at 1 bar, of rigid rotors with unscaled harmonic vibrations, each in one conformer. The entropy of modes under about 100 cm⁻¹ is damped by Grimme's formula. All the methods share these terms.", "rates": "Transition-state theory from the free reactants over each saddle, with Eckart's tunnelling. That is in series with their meeting, as hard spheres 5 Å across, and with the products' parting, by detailed balance with such a meeting (or for a single product, with its falling apart at kT/h). They're forward rates, in the limit of high pressure, with any complex in a steady state. An error of 10 kJ/mol changes one eightfold at 300 °C. The shared entropies' error can be tenfold too, and isn't in the spread."}, "known_errors": ["Against measurements on small molecules, ωB97M-V missed three of our five marks. Its reaction enthalpies are off by 7 kJ/mol on average (8%) in 27 cases with no transition metal, which passed, and by 20 (24%) in 14 with one, which missed. Its 16 rates of abstraction are off threefold on average, which passed. Its 12 other rates are off twentyfold, and their changes between like cases by 106%, which missed. The worst are its only two of transition metals: Ti(NMe2)4 with NH3 is ten million times too slow, for no known reason, and Fe(CO)4 with H2, which changes spin, 20,000 times too fast. Its 20 activation energies are off by 7 kJ/mol (42%), which missed. In that order CCSD(T), which lacks that Ti case, is off by 6%, 16%, elevenfold, eightfold and 21%. Four more cases have no calculated rate. Nearly all the rates are of silanes and germanes, and none is of Mo, W, Ru, Rh or Ir, nor of an exchange between centres, a silylation, an addition to an oxo or a transfer of O.", "In 47 random cases with a rate, most of them small, a separate search from other random starts gave one over ten times higher in 1 (2%), by 300,000 times, and over ten times lower in 2.", "DFT refines only the potential's lowest saddle for a stage, unless that fails. "], "molecules": {"ScHBr2": {"spin": "singlet", "reacting_bonds": ["Sc–Br 2.43 Å, order 1.06"], "charges_e": ["Sc +0.65"], "dipole_D": 0.44, "symmetry_number": 2}, "SiH4": {"spin": "singlet", "reacting_bonds": ["Si–H 1.48 Å, order 0.96"], "charges_e": ["Si +0.29"], "dipole_D": 0.0, "symmetry_number": 12}, "ScH2Br": {"spin": "singlet", "reacting_bonds": ["Sc–H 1.80 Å, order 0.96"], "charges_e": ["Sc +0.69"], "dipole_D": 0.9, "symmetry_number": 2}, "SiH3Br": {"spin": "singlet", "reacting_bonds": ["Si–Br 2.21 Å, order 1.13"], "charges_e": ["Si +0.31"], "dipole_D": 1.37, "symmetry_number": 3}}, "reaction_enthalpy_at_298_K_kJ_mol": {"ωB97M-V": 139.2, "PW6B95-D3(BJ)": 147.0, "PBE0-D3(BJ)": 145.2, "r²SCAN-D4": 151.8, "CCSD(T)": 151.3, "range": "12.6 kJ/mol, 9% of their mean size", "signs": "agree"}, "of_which_zero_point_kJ_mol": -4.5, "reaction_entropy_at_298_K_J_mol_K": 13.5, "ωB97M-V_reaction_free_energy_at_1_bar_kJ_mol": {"100 °C": 133.8, "200 °C": 131.8, "300 °C": 129.7, "400 °C": 127.5}, "paths": [{"whole_spin": "singlet", "tries": 64, "path": "The lowest found. A lower one may exist.", "stages": [{"no_barrier": "On the potential the free products can fall together into the reactants' complex with no barrier. ωB97X-D3(BJ) single points at 18 places on that approach, from +0 to -214 kJ/mol over those molecules in their lowest spins, show none over 4 kJ/mol, though one between two of them wouldn't show, and that functional and basis tend to bind more than ωB97M-V does."}], "lowest_complexes_found": [{"what": "the reactants' complex", "enthalpy_over_the_free_reactants_at_298_K_kJ_mol": {"ωB97M-V": -35.3, "PW6B95-D3(BJ)": -40.5, "PBE0-D3(BJ)": -40.7, "r²SCAN-D4": -39.6, "range": "5.4 kJ/mol, 14% of their mean size", "signs": "agree"}, "entropy_at_298_K_J_mol_K": -127.8, "parting": ["Sc–Br 2.45 Å, order 1.00", "Si–H 1.51 Å, order 0.81"], "forming": ["Sc–H 2.28 Å, order 0.14", "Si–Br 3.59 Å, order 0.03"], "other_bonds_between_the_two": ["Sc–Si 2.91 Å, order 0.26", "Sc–H 2.30 Å, order 0.14"], "charge_on_the_first_reactants_atoms_e": -0.23}]}], "rates": {"no_saddle": "The methods enter only by the reaction's free energy, so their agreement says nothing of the rate's error.", "°C": [100, 200, 300, 400], "log10_rate_constant_cm3_per_molecule_and_s": {"ωB97M-V": [-28.3, -24.0, -21.3, -19.3], "PW6B95-D3(BJ)": [-29.4, -24.9, -22.0, -19.9], "PBE0-D3(BJ)": [-29.1, -24.7, -21.8, -19.8], "r²SCAN-D4": [-30.0, -25.4, -22.4, -20.3], "CCSD(T)": [-30.0, -25.4, -22.4, -20.2], "range": [1.7, 1.4, 1.1, 1.0]}, "ωB97M-V_log10_chance_per_collision": [-18.9, -14.7, -12.0, -10.1], "ωB97M-V_limited_at_300_°C_by": "the products' parting, so this is only a ceiling, and the need to line up can make the real rate far lower"}, "run_times": ["search over shapes, conformers and spins, with the learned potential OrbMol-v2, 4 runs (4 to 5 atoms): 11 to 15 s each on 4 vCPUs (AMD EPYC, Intel Xeon).", "ωB97X-D3(BJ) relaxations and vibrations, and single points in four functionals, in PySCF, 4 runs (4 to 5 atoms): 24 to 103 s each on 4 vCPUs (AMD EPYC).", "search for a reaction's path, with the learned potential OrbMol-v2 (9 atoms): 109 s on 16 vCPUs (Intel Xeon).", "ωB97X-D3(BJ) single points along a path, in PySCF (9 atoms): 149 s on 8 vCPUs (AMD EPYC).", "ωB97X-D3(BJ) relaxation of a complex, its vibrations, and single points in four functionals, in PySCF (9 atoms): 701 s on 8 vCPUs (AMD EPYC).", "CCSD(T) in a triple-zeta basis, and MP2 in that and a quadruple-zeta one, in PySCF (4 atoms): 116 s on 8 vCPUs (AMD EPYC).", "CCSD(T) in a triple-zeta basis, and MP2 in that and a quadruple-zeta one, in PySCF, 3 runs (4 to 5 atoms): 31 to 62 s each on 4 vCPUs (AMD EPYC)."]}